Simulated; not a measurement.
{"material": "R-3m PtCoO₂(0001) on P6₃/mmc BN(0001)", "family": "metals on semiconductors and insulators", "design": {"substrate": "BN", "film": "PtCoO2", "fit": 1}, "method": "One abrupt interface between two stoichiometric slabs in vacuum, at 0 K, with the film strained to the substrate. Indices are on the axes of each space group's standard setting. Each crystal was relaxed beforehand in r²SCAN+rVV10 in VASP. The learned potential PET-MAD ranked its faces and endings, and with D3 chose the arrangement, and but for magnetic metals and some other magnets set the film's thinning and inner displacements and each slab's far face, which DFT holds as they are. r²SCAN+rVV10 in our DFT code (PAW, 480 eV, dipole correction) relaxed up to 6 Å on each side of the interface, and the same atoms of each slab alone, for up to three pairs of endings. The values are those of the pair with the highest work of separation less the cost of its two cuts, which is the potential's less what the bare slabs gain in DFT. Band edges are those of the unstrained bulk crystals in HSE06, plus any spin–orbit shift from r²SCAN in VASP, lined up by the atoms' potentials in each slab's middle, and followed to the interface along any field there.", "check_against_measurements": {"summary": "The barriers were compared with published measurements on 249 pairs, whatever face was measured and with a pair's two barriers related by its measured gap, and were 0.45 eV off for electrons and 0.53 for holes (root mean square), with the largest misses on wide gaps. Their differences between two substrates under one metal beat predicting none, though for electrons only narrowly without the gaps of over 5 eV, but those between two metals on one substrate didn't: they were 0.44 eV off against 0.38, though 70% of those measured at 0.2 eV or more had the right sign. The works were compared with those of 62 pairs, mostly from liquid drops on ceramics or glass and then raised by 28% (the median by which the solid metals' calculated surface energies exceed their liquids' measured surface tensions), and were 0.76 J/m² too high on average, most of all on nitrides, SiC and diamond, and their differences were worse than predicting none (1.04 against 0.54 J/m²). The dipole is unchecked. Where two metals' barriers were calculated to differ by 0.65 eV or more, the measured difference was typically a third of that, so a ranking of metals is the calculation's, and may not hold in real contacts. The 25 electron barriers that were calculated at 0.6 eV or less, with 1.5 eV or more for holes, were 0.5 eV too low on average. About a fifth of the library was added after this comparison: most of its magnets, ordered alloys and semimetals, every crystal of over 24 atoms, and those with Pr, Nd or a noble gas. Eleven electron barriers with those metals, seven of them Cr's, were then 0.77 eV off, or 0.43 without Cr on BN, which was 2.2 eV too low. Three more were stopped unfinished.", "properties": {"electron barrier": {"bar": "missed, with an error in a change of substrate of 0.63 eV, against a bar of 0.40 and 1.31 for predicting no change", "least_change_taken_as_resolved": "0.65 eV"}, "hole barrier": {"bar": "missed, with an error in a change of substrate of 0.80 eV, against a bar of 0.40 and 1.71 for predicting no change", "least_change_taken_as_resolved": "0.8 eV"}}, "failed": {"a barrier's change between two metals on one substrate": "an error of 0.44 eV, against a bar of 0.40 and 0.38 for predicting no change", "work of separation": "an error in a change of 1.04 J/m², against a bar of 0.45 and 0.54 for predicting no change"}}, "known_limit": "Against measurements of liquid metals on crystals with a gap, this method's works of separation did worse than predicting no change. They are those of ideal, clean faces, and can be many times the measured ones, above all on diamond, SiC and nitrides.", "warnings": ["Nothing tests how far the two crystals would react in time, or whether this interface could be grown. Other faces, endings or oxygen contents can give very different values."], "substrate": {"formula": "BN", "space_group": "P6_3/mmc", "lattice_lengths_A": [2.502, 2.502, 6.471], "face": "(0001)", "cells_in_the_ending": 1, "outer_planes_before_relaxing": "BN, BN at 3.2 Å", "on_the_relaxed_bare_face": "each element's outermost atom lies at a depth of 0.0 Å for B and 0.0 Å for N", "hse06_gap_eV": 5.52, "r2scan_rvv10_gap_without_spin_orbit_coupling_eV": 4.72, "spin_orbit_coupling_included": false, "bare_ionisation_energy_eV": 6.59, "bare_electron_affinity_eV": 1.07}, "film": {"formula": "PtCoO2", "space_group": "R-3m", "lattice_lengths_A": [2.815, 2.815, 17.819], "face": "(0001)", "cells_in_the_ending": 1, "outer_planes_before_relaxing": "Pt, O at 2.0 Å, Co at 3.0 Å", "on_the_relaxed_bare_face": "each element's outermost atom lies at a depth of 0.0 Å for Pt, 2.0 Å for O and 3.0 Å for Co", "note": "The lattice lengths are the unstrained crystal's, and the bare levels the strained film's.", "bare_work_function_eV": 5.2}, "fit": "7 cells of PtCoO₂(0001) on 9 of BN(0001), with [5-4-10] along [11-20], in 48.8 Å² and 164 atoms; the film is strained by +0.8% and +0.8% in the plane and −0.1% along its normal", "values": {"electron_barrier_eV": 2.41, "hole_barrier_eV": 3.11, "work_of_separation_J_per_m2": 1.26, "shortest_distance_across_A": 2.08, "interface_dipole_eV": 1.72}, "standard_errors": {}, "definitions": {"electron_barrier_eV": "The substrate's conduction edge less the Fermi level.", "hole_barrier_eV": "The Fermi level less the substrate's valence edge.", "work_of_separation_J_per_m2": "The energy to part the interface into two relaxed slabs, with the film still strained.", "shortest_distance_across_A": "The shortest distance between an atom of the substrate and one of the film.", "interface_dipole_eV": "How far joining raises the film's levels against the substrate's, from where a common vacuum level puts them."}, "search": ["the learned potential PET-MAD, with D3's dispersion, relaxed 32 placings of 2 pairs of endings, and has a work of separation of 1.24 J/m² for this one", "BN ends, before relaxing and in one cell of its face, in BN, BN at 3.2 Å", "PtCoO₂ ends, before relaxing and in one cell of its face, in Pt, O at 2.0 Å, Co at 3.0 Å"], "other_endings": ["in the same DFT with PtCoO₂ ending in O, Co at 1.0 Å, O at 1.9 Å, which ranks 0.82 J/m² behind: electron barrier 4.83 eV, hole barrier 0.69 eV, dipole +1.99 eV and work of separation 0.51 J/m², with a bare work function of 7.89 eV for PtCoO₂ and O–B nearest across (its joined cell's furthest atom, of B, moved 0.13 Å)"], "bonding": "shortest distance across 2.08 Å (Pt–B, the film's atom first); contacts within 1.17 times their covalent radii and 0.7 Å of both atoms' shortest: Pt–B 10.2 per nm² at 2.08–2.55 Å, Pt–N 10.2 per nm² at 2.19–2.31 Å", "structure": {"cell_A": [[7.507, 0.0, 0.0], [-3.753, 6.501, 0.0], [0.0, 0.0, 43.2]], "symbols": "B N B N B N B N B N B N B N B N B N B N B N B N B N B N B N B N B N B N B N B N B N B N B N B N B N B N B N B N B N B N B N B N B N B N B N B N B N B N B N B N B N B N B N B N B N B N B N B N B N B N B N B N B N B N O Co O Pt O Co O Pt O Co O Pt O Co O Pt O Co O Pt O Co O Pt O Co O Pt O Co O Pt O Co O Pt O Co O Pt O Co O Pt O Co O Pt O Co O Pt O Co O Pt", "substrate_atoms": 108, "positions_from_the_learned_potential_A": [[0.02, 1.44, 7.19], [1.27, 0.72, 7.19], [1.24, 0.71, 10.51], [-0.01, 1.44, 10.51], [0.0, 1.44, 13.88], [1.25, 0.72, 13.88], [1.25, 0.72, 17.12], [0.0, 1.44, 17.12], [-0.02, 1.46, 20.45], [1.24, 0.74, 20.45], [1.23, 0.77, 23.76], [0.0, 1.51, 23.62], [-1.23, 3.61, 7.19], [0.02, 2.89, 7.19], [-0.01, 2.88, 10.51], [-1.26, 3.6, 10.51], [-1.25, 3.61, 13.88], [0.0, 2.89, 13.88], [0.0, 2.89, 17.12], [-1.25, 3.61, 17.12], [-1.27, 3.63, 20.46], [-0.02, 2.9, 20.46], [-0.03, 2.95, 23.82], [-1.25, 3.68, 23.7], [-2.49, 5.78, 7.19], [-1.23, 5.06, 7.19], [-1.26, 5.05, 10.51], [-2.51, 5.77, 10.51], [-2.5, 5.78, 13.88], [-1.25, 5.06, 13.88], [-1.25, 5.06, 17.12], [-2.5, 5.78, 17.12], [-2.52, 5.79, 20.46], [-1.27, 5.07, 20.46], [-1.3, 5.11, 24.12], [-2.5, 5.86, 23.64], [2.52, 1.44, 7.19], [3.77, 0.72, 7.19], [3.74, 0.71, 10.51], [2.49, 1.44, 10.51], [2.5, 1.44, 13.88], [3.75, 0.72, 13.88], [3.75, 0.72, 17.12], [2.5, 1.44, 17.12], [2.49, 1.46, 20.47], [3.74, 0.74, 20.48], [3.77, 0.79, 24.14], [2.49, 1.5, 24.07], [1.27, 3.61, 7.19], [2.52, 2.89, 7.19], [2.49, 2.88, 10.51], [1.24, 3.6, 10.51], [1.25, 3.61, 13.88], [2.5, 2.89, 13.88], [2.5, 2.89, 17.12], [1.25, 3.61, 17.12], [1.23, 3.63, 20.46], [2.49, 2.91, 20.48], [2.5, 2.97, 24.12], [1.22, 3.66, 24.03], [0.02, 5.78, 7.19], [1.27, 5.06, 7.19], [1.24, 5.05, 10.51], [-0.01, 5.77, 10.51], [0.0, 5.78, 13.88], [1.25, 5.06, 13.88], [1.25, 5.06, 17.12], [0.0, 5.78, 17.12], [-0.02, 5.79, 20.47], [1.23, 5.07, 20.47], [1.28, 5.14, 23.99], [0.04, 5.85, 24.11], [5.02, 1.44, 7.19], [6.27, 0.72, 7.19], [6.25, 0.71, 10.51], [4.99, 1.44, 10.51], [5.0, 1.44, 13.88], [6.26, 0.72, 13.88], [6.26, 0.72, 17.12], [5.0, 1.44, 17.12], [4.99, 1.46, 20.47], [6.24, 0.74, 20.45], [6.28, 0.78, 23.77], [5.04, 1.53, 24.05], [3.77, 3.61, 7.19], [5.02, 2.89, 7.19], [5.0, 2.88, 10.51], [3.74, 3.6, 10.51], [3.75, 3.61, 13.88], [5.0, 2.89, 13.88], [5.0, 2.89, 17.12], [3.75, 3.61, 17.12], [3.74, 3.63, 20.47], [4.99, 2.9, 20.47], [5.04, 2.99, 23.97], [3.75, 3.72, 24.02], [2.52, 5.78, 7.19], [3.77, 5.06, 7.19], [3.74, 5.05, 10.51], [2.49, 5.77, 10.51], [2.5, 5.78, 13.88], [3.75, 5.06, 13.88], [3.75, 5.06, 17.12], [2.5, 5.78, 17.12], [2.49, 5.79, 20.46], [3.74, 5.07, 20.46], [3.76, 5.16, 23.73], [2.5, 5.84, 23.63], [2.1, 2.73, 36.01], [2.63, 1.19, 35.15], [-0.58, 6.14, 34.16], [-0.59, 6.14, 32.19], [-0.58, 6.15, 30.19], [2.09, 2.74, 29.21], [2.61, 1.18, 28.26], [2.54, 1.24, 26.26], [-0.05, 4.59, 36.01], [0.49, 3.04, 35.15], [1.02, 1.5, 34.16], [1.02, 1.5, 32.19], [1.02, 1.52, 30.18], [-0.06, 4.59, 29.24], [0.47, 3.05, 28.26], [0.56, 3.16, 26.24], [-0.58, 1.81, 36.01], [-0.05, 0.26, 35.15], [4.24, 5.21, 34.16], [4.24, 5.21, 32.19], [4.23, 5.21, 30.19], [-0.59, 1.81, 29.22], [-0.05, 0.25, 28.31], [-0.08, 0.28, 26.27], [-2.19, 6.45, 36.01], [-1.66, 4.9, 35.15], [-1.12, 3.35, 34.16], [-1.13, 3.35, 32.19], [-1.13, 3.35, 30.19], [-2.2, 6.45, 29.25], [-1.67, 4.9, 28.37], [-1.69, 4.95, 26.26], [4.78, 3.66, 36.01], [5.31, 2.12, 35.15], [5.85, 0.57, 34.16], [5.84, 0.57, 32.19], [5.84, 0.57, 30.17], [4.77, 3.66, 29.24], [5.32, 2.12, 28.25], [5.32, 2.01, 26.23], [4.24, 0.88, 36.01], [1.02, 5.83, 35.15], [1.56, 4.28, 34.16], [1.56, 4.28, 32.19], [1.57, 4.28, 30.17], [4.24, 0.88, 29.21], [1.02, 5.83, 28.26], [0.83, 5.83, 26.24], [2.63, 5.52, 36.01], [3.17, 3.97, 35.15], [3.71, 2.42, 34.16], [3.7, 2.42, 32.19], [3.69, 2.42, 30.17], [2.63, 5.52, 29.22], [3.18, 3.99, 28.24], [3.33, 3.94, 26.22]], "relaxed_positions_A": [[0.02, 1.44, 7.19], [1.27, 0.72, 7.19], [1.24, 0.71, 10.51], [-0.01, 1.44, 10.51], [0.0, 1.44, 13.88], [1.25, 0.72, 13.88], [1.25, 0.72, 17.12], [0.0, 1.44, 17.12], [-0.02, 1.46, 20.44], [1.23, 0.74, 20.44], [1.22, 0.78, 23.69], [-0.0, 1.52, 23.49], [-1.23, 3.61, 7.19], [0.02, 2.89, 7.19], [-0.01, 2.88, 10.51], [-1.26, 3.6, 10.51], [-1.25, 3.61, 13.88], [0.0, 2.89, 13.88], [0.0, 2.89, 17.12], [-1.25, 3.61, 17.12], [-1.27, 3.63, 20.46], [-0.02, 2.91, 20.44], [-0.05, 2.96, 23.68], [-1.26, 3.69, 23.55], [-2.49, 5.78, 7.19], [-1.23, 5.06, 7.19], [-1.26, 5.05, 10.51], [-2.51, 5.77, 10.51], [-2.5, 5.78, 13.88], [-1.25, 5.06, 13.88], [-1.25, 5.06, 17.12], [-2.5, 5.78, 17.12], [-2.52, 5.8, 20.45], [-1.27, 5.07, 20.44], [-1.33, 5.09, 24.16], [-2.51, 5.86, 23.57], [2.52, 1.44, 7.19], [3.77, 0.72, 7.19], [3.74, 0.71, 10.51], [2.49, 1.44, 10.51], [2.5, 1.44, 13.88], [3.75, 0.72, 13.88], [3.75, 0.72, 17.12], [2.5, 1.44, 17.12], [2.48, 1.46, 20.46], [3.73, 0.74, 20.48], [3.77, 0.8, 24.13], [2.48, 1.5, 24.05], [1.27, 3.61, 7.19], [2.52, 2.89, 7.19], [2.49, 2.88, 10.51], [1.24, 3.6, 10.51], [1.25, 3.61, 13.88], [2.5, 2.89, 13.88], [2.5, 2.89, 17.12], [1.25, 3.61, 17.12], [1.23, 3.63, 20.45], [2.48, 2.91, 20.48], [2.48, 2.97, 24.12], [1.2, 3.66, 24.01], [0.02, 5.78, 7.19], [1.27, 5.06, 7.19], [1.24, 5.05, 10.51], [-0.01, 5.77, 10.51], [0.0, 5.78, 13.88], [1.25, 5.06, 13.88], [1.25, 5.06, 17.12], [0.0, 5.78, 17.12], [-0.02, 5.79, 20.46], [1.23, 5.07, 20.46], [1.27, 5.14, 23.95], [0.03, 5.86, 24.08], [5.02, 1.44, 7.19], [6.27, 0.72, 7.19], [6.25, 0.71, 10.51], [4.99, 1.44, 10.51], [5.0, 1.44, 13.88], [6.26, 0.72, 13.88], [6.26, 0.72, 17.12], [5.0, 1.44, 17.12], [4.98, 1.46, 20.46], [6.23, 0.74, 20.45], [6.27, 0.79, 23.66], [5.04, 1.55, 23.98], [3.77, 3.61, 7.19], [5.02, 2.89, 7.19], [5.0, 2.88, 10.51], [3.74, 3.6, 10.51], [3.75, 3.61, 13.88], [5.0, 2.89, 13.88], [5.0, 2.89, 17.12], [3.75, 3.61, 17.12], [3.73, 3.63, 20.46], [4.98, 2.91, 20.46], [5.04, 3.0, 23.87], [3.74, 3.72, 23.99], [2.52, 5.78, 7.19], [3.77, 5.06, 7.19], [3.74, 5.05, 10.51], [2.49, 5.77, 10.51], [2.5, 5.78, 13.88], [3.75, 5.06, 13.88], [3.75, 5.06, 17.12], [2.5, 5.78, 17.12], [2.48, 5.8, 20.46], [3.73, 5.07, 20.46], [3.75, 5.17, 23.67], [2.48, 5.85, 23.56], [2.11, 2.73, 35.97], [2.64, 1.18, 35.11], [-0.57, 6.14, 34.12], [-0.58, 6.14, 32.15], [-0.57, 6.15, 30.15], [2.1, 2.73, 29.17], [2.61, 1.17, 28.21], [2.53, 1.25, 26.22], [-0.04, 4.59, 35.97], [0.5, 3.04, 35.11], [1.04, 1.49, 34.12], [1.03, 1.49, 32.15], [1.02, 1.51, 30.14], [-0.05, 4.59, 29.2], [0.48, 3.05, 28.2], [0.6, 3.19, 26.2], [-0.57, 1.8, 35.97], [-0.04, 0.25, 35.11], [4.25, 5.21, 34.12], [4.25, 5.21, 32.15], [4.23, 5.2, 30.16], [-0.58, 1.8, 29.18], [-0.04, 0.25, 28.26], [-0.05, 0.2, 26.23], [-2.18, 6.45, 35.97], [-1.65, 4.9, 35.11], [-1.11, 3.35, 34.12], [-1.12, 3.35, 32.15], [-1.11, 3.34, 30.15], [-2.19, 6.44, 29.22], [-1.66, 4.9, 28.33], [-1.63, 4.9, 26.2], [4.79, 3.66, 35.97], [5.32, 2.11, 35.11], [5.86, 0.56, 34.12], [5.86, 0.56, 32.15], [5.85, 0.56, 30.14], [4.79, 3.66, 29.2], [5.34, 2.11, 28.19], [5.36, 2.0, 26.19], [4.25, 0.87, 35.97], [1.03, 5.83, 35.11], [1.57, 4.28, 34.12], [1.57, 4.28, 32.15], [1.58, 4.27, 30.13], [4.25, 0.87, 29.17], [1.03, 5.82, 28.2], [0.83, 5.86, 26.2], [2.64, 5.52, 35.97], [3.18, 3.97, 35.11], [3.72, 2.42, 34.12], [3.71, 2.42, 32.15], [3.7, 2.41, 30.13], [2.64, 5.52, 29.18], [3.2, 3.98, 28.19], [3.36, 3.93, 26.18]], "largest_force_eV_per_A": 0.042}, "run_times": ["structure search with the learned potential PET-MAD and D3 (164 atoms): 432 s on 16 vCPUs (AMD EPYC).", "r²SCAN+rVV10 potentials and edges of a bulk crystal in our DFT code (4 atoms): 3 s on 16 vCPUs (AMD EPYC).", "HSE06 band edges of a bulk crystal in our DFT code (4 atoms): 4 s on 16 vCPUs (AMD EPYC).", "r²SCAN+rVV10 relaxation of a slab in our DFT code, 5 runs (56 to 164 atoms): 58 to 713 s each on 16 vCPUs (AMD EPYC, Intel Xeon).", "r²SCAN+rVV10 single point of a slab in our DFT code, 5 runs (56 to 164 atoms): 81 to 424 s each on 16 vCPUs (AMD EPYC)."]}